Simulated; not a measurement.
{"property": "cleavage with guests", "host": "GaN", "host_structure": "wurtzite", "plane": "(0 0 0 1)", "guest": "H between sites", "coverage": "5.68 per nm², which is 1 in 2 of the plane's own cells", "series": ["The cleavage of wurtzite GaN on (0 0 0 1), with guests between sites, 1 in 2 cells", "The cleavage of wurtzite GaN on (0 0 0 1), with H between sites"], "definition": "The guests lie in an ordered sheet at the cut. The work of separation is the energy to part the crystal at a cut, per unit area, and so is the sum of the two new faces' energies. The rigid one moves the two sides apart with no atom relaxed, and the traction is its slope with the opening. The relaxed work's change for each guest is the guest's energy on the new face less that in the crystal, which is the segregation energy in Rice and Wang's theory of embrittlement. A negative one weakens the crystal. The number of guests is fixed, as in a fast fracture, and every cell is neutral. The relaxed work takes them from their lowest form in the crystal to their lowest on a face, and the rigid one parts the crystal as it has relaxed around them. The rigid values are those of one cut. The cut one layer further along, or one that leaves the guests on the other half, can be weaker. Other defects of the same atoms in the crystal, such as a guest on a host atom's site, with that atom pushed out, weren't searched, and may be lower. The z axis is the plane's normal, so a slab's upper face is (0 0 0 1).", "method": "r²SCAN in VASP 6.6.1 (a patched build), on 24 sites that are 15.6 Å thick, in a cell of 3.19 × 5.52 Å, with about 12.5 Å of vacuum once they're apart. The learned potential PET-MAD ranked the plane's cuts, of which r²SCAN's lowest was taken, and searched the clean faces for a reconstruction in this cell. It then relaxed the guest from a grid over the faces and from just under them, and from the crystal's empty spheres and bonds near the cut, in 267 relaxations. r²SCAN relaxed the lowest forms, and every value and structure here is DFT's. In the crystal the plane's lattice and the cell's lean were held, and its height relaxed on the coarser mesh, so the traction at no opening isn't quite zero. Moments were tried with the guest in the crystal and on a face. Proposed forms in which a layer peels off were left out, since in a metastable crystal they begin another phase. So were clean faces on which the search's heat or hard shakes had put an atom on another element's site, or sunk one metal below another, which takes diffusion. The slab's middle, with 8 of its atoms, was held as in the crystal. The rest was relaxed on 24 k-points, and the energy is on 54 k-points, with Gaussian smearing of 0.1 eV and, where its faces differ, a dipole correction. A relaxation had that only if the slab has a gap and its two vacuum levels differ by over 1 eV. The closed cell has the same points in the plane, and its cut was opened by lengthening its third vector, with fewer points along that as it opens. All values are from plane waves to 600 eV and the PAW datasets Ga_h, N_GW_new and H_GW. Stresses were corrected for the basis's Pulay stress. Moments, parallel on each face, were tried on the atoms that lose bonds, in the rigid cut and in any low slab with a gap under 0.6 eV. A magnetic state is given if it's over 4 meV lower, so where moments are just setting in, a traction can be too high by a few per cent of the peak. PBEsol and r²SCAN+rVV10 repeated the key energies, and the traction at r²SCAN's peak, as single points on its structures, strained to their own lattices, but for r²SCAN+rVV10, which is on r²SCAN's. HSE06 repeated the relaxed work on the unstrained structures and 12 k-points, with r²SCAN's change to the finer mesh added. The other functionals had the starting moments of r²SCAN's magnetic states, and tried no others. Bader's charges are from critic2. Neighbours are listed out to 2.38 Å, or to 1.22 times the nearest one's distance if that is more, and gaps are those on the k-mesh. There is no spin–orbit coupling, zero-point motion or temperature.", "known_errors": "Values of this sort haven't been checked against measurements. In a few tests, a finer k-mesh, a thicker slab or single points in a second code, our DFT code, moved a guest's change in the relaxed work by about 0.01 eV, or under 1% of its cell's work. A harder search of 9 random cases moved none by over 0.01 eV. Those forms are included, but a face, or a guest on a site, may have a lower one too. The changes in the rigid work and the traction depend far more on the guest's form, and on how it lies to the cut: with N in AlN, two equally low forms give the first as 0.0 and −1.0 eV. ", "doubts": ["Some of these results are doubtful; see the notes after them."], "change_in_the_relaxed_work_eV_per_guest": {"r2SCAN": -4.9, "PBEsol": -4.89, "r2SCAN+rVV10": -4.95, "HSE06": -5.15}, "agreement_on_that_change": "The methods agree on the sign. They span 0.26 eV, or 5% of their mean size.", "change_in_the_relaxed_work_percent": {"r2SCAN": -75.7, "PBEsol": -75.7, "r2SCAN+rVV10": -71.4, "HSE06": -77.6}, "change_in_the_rigid_work_eV_per_guest": {"r2SCAN": -4.85, "PBEsol": -4.83, "r2SCAN+rVV10": -4.9}, "change_in_the_peak_traction_percent": {"r2SCAN": -63.3, "PBEsol": -63.2, "r2SCAN+rVV10": -61.9}, "agreement_on_the_traction's_change": "The methods agree on the sign. They span 1.4 percentage points, or 2% of their mean size.", "relaxed_work_of_separation_J_per_m2": {"with_guests": {"r2SCAN": 1.434, "PBEsol": 1.434, "r2SCAN+rVV10": 1.804, "HSE06": 1.352}, "clean": {"r2SCAN": 5.89, "PBEsol": 5.89, "r2SCAN+rVV10": 6.31, "HSE06": 6.04}}, "peak_traction_GPa": {"with_guests": {"r2SCAN": 16.6, "PBEsol": 15.8, "r2SCAN+rVV10": 17.6}, "clean": {"r2SCAN": 45.2, "PBEsol": 43.0, "r2SCAN+rVV10": 46.3}}, "cut": {"bonds_broken_in_the_cell": "2 Ga–N of 1.96 Å", "outermost_atoms": "2 Ga on the upper face and 2 N on the lower", "gap_between_its_atomic_planes_ang": 1.96}, "perfect_crystal_r2SCAN": {"space_group": "P6_3mc (186)", "conventional_cell_to_which_the_indices_refer": {"a_ang": 3.187, "c_ang": 5.192, "gamma": 120.0}, "gap_eV": 2.31, "atoms": [{"element": "N", "neighbours_ang": "4 Ga at 1.950", "bader_charge_e": -1.63}, {"element": "Ga", "neighbours_ang": "4 N at 1.950", "bader_charge_e": 1.63}]}, "guest_in_the_crystal_r2SCAN": {"distance_from_the_cut's_middle_ang": 0.45, "neighbours_ang": "1 N at 1.061, 1 Ga at 1.883, 2 Ga at 2.364", "bader_charge_e": 0.27, "moment_muB": 0.02, "expansion_along_the_normal_ang": 0.56, "gap_eV": 0.0, "starts_on_the_coarser_mesh": [{"start": "one of the search's", "energy_eV": 0.16, "distance_from_the_cut's_middle_ang": 0.44, "neighbours_ang": "1 N at 1.054, 1 Ga at 1.886, 2 Ga at 2.370"}, {"start": "one of the search's", "energy_eV": 1.18, "distance_from_the_cut's_middle_ang": 0.2, "neighbours_ang": "1 N at 1.027, 1 Ga at 1.950, 1 Ga at 2.034, 2 Ga at 2.102, 1 N at 2.114, 2 N at 2.276"}, {"start": "a trial of moments on every atom", "ended": "as the one given"}, {"start": "the largest empty sphere, with a moment", "energy_eV": 0.45, "distance_from_the_cut's_middle_ang": 0.17, "neighbours_ang": "2 Ga at 2.011, 1 Ga at 2.024, 3 N at 2.191, 1 N at 2.376, 2 N at 2.403", "moment_muB": 0.31}, {"start": "a shake of the best", "energy_eV": 0.0}], "structure": {"cell_ang": [[3.187, 0.0, 0.0], [0.0, 5.521, 0.0], [0.0, 0.0, 16.134]], "atoms_ang": ["N -1.586 0.967 1.549", "Ga -1.586 -0.944 1.833", "N -1.586 -0.917 3.822", "Ga -1.586 0.941 4.490", "N -1.586 0.943 6.453", "Ga -1.586 -0.888 7.112", "N -1.586 -0.895 9.059", "Ga -1.586 0.936 9.712", "N -1.586 0.916 11.677", "Ga -1.586 -0.939 12.341", "N -1.586 -0.956 14.334", "Ga -1.586 0.954 14.743", "N 0.007 3.702 1.052", "Ga 0.007 1.953 1.973", "N 0.007 1.895 3.908", "Ga 0.007 3.721 4.529", "N 0.007 3.715 6.476", "Ga 0.007 1.864 7.102", "N 0.007 1.862 9.066", "Ga 0.007 3.711 9.696", "N 0.007 3.712 11.647", "Ga 0.007 1.879 12.266", "N 0.007 1.917 14.204", "Ga 0.007 3.683 15.086", "H -1.586 1.033 0.490"]}}, "guest_on_a_face_r2SCAN": {"face": "lower", "height_over_the_host's_outermost_atom_ang": 1.02, "neighbours_ang": "1 N at 1.020", "bader_charge_e": 0.4, "moment_muB": 0.0, "slab_gap_eV": 0.0, "work_function_eV": {"upper_face": 4.11, "lower_face": 4.85}, "moment_muB_per_cell": 1.0, "starts_on_the_coarser_mesh": [{"start": "one of the search's", "ended": "as the one given"}, {"start": "a shake of the best", "energy_eV": 0.0}], "structure": {"cell_ang": [[3.187, 0.0, 0.0], [0.0, 5.521, 0.0], [0.0, 0.0, 26.1]], "atoms_ang": ["N -1.594 0.914 6.302", "Ga -1.594 -0.970 6.839", "N -1.594 -0.913 8.863", "Ga -1.594 0.911 9.466", "N -1.594 0.920 11.442", "Ga -1.594 -0.920 12.082", "N -1.594 -0.920 14.038", "Ga -1.594 0.920 14.678", "N -1.594 0.929 16.651", "Ga -1.594 -0.890 17.241", "N -1.594 -0.887 19.286", "Ga -1.594 0.956 20.153", "N -0.001 3.679 6.367", "Ga -0.001 1.880 6.874", "N -0.001 1.828 8.855", "Ga -0.001 3.686 9.442", "N -0.001 3.680 11.442", "Ga -0.001 1.840 12.082", "N -0.001 1.840 14.038", "Ga -0.001 3.680 14.678", "N -0.001 3.679 16.686", "Ga -0.001 1.813 17.297", "N -0.001 1.819 19.277", "Ga -0.001 3.666 19.572", "H 1.593 0.932 5.282"]}}, "clean_slab_r2SCAN": {"slab_gap_eV": 0.0, "work_function_eV": {"upper_face": 4.1, "lower_face": 5.89}, "moment_muB_per_cell": 2.0, "largest_move_from_the_crystal's_sites_ang": 0.29, "gain_over_the_plane's_own_cell_by_reconstructing_J_per_m2": 0.23}, "rigid_opening_with_guests_r2SCAN": {"columns": ["opening_ang", "energy_J_per_m2", "traction_GPa", "gap_eV", "largest_moment_muB"], "rows": ["0 | 0.0 | -0.11 | 0.0 | 0.16", "0.25 | 0.206 | 13.9 | 0.0 | 0.16", "0.45 | 0.517 | 16.6 | 0.0 | 0.15", "0.65 | 0.846 | 15.9 | 0.0 | 0.14", "0.9 | 1.21 | 13.6 | 0.0 | 0.13", "1.4 | 1.713 | 6.99 | 0.0 | 0.09", "2.2 | 2.005 | 1.55 | 0.0 | 0.21", "apart | 2.142 | – | 0.0 | 0.24"]}, "rigid_opening_clean_r2SCAN": {"columns": ["opening_ang", "energy_J_per_m2", "traction_GPa", "gap_eV", "largest_moment_muB"], "rows": ["0 | 0.0 | -0.03 | 2.31 | –", "0.25 | 0.55 | 36.9 | 1.8 | –", "0.45 | 1.382 | 44.9 | 1.2 | –", "0.53 | 1.74 | 45.2 | 0.96 | –", "0.65 | 2.275 | 44.7 | 0.63 | –", "0.9 | 3.328 | 39.1 | 0.0 | –", "1.4 | 4.961 | 25.1 | 0.0 | 0.19", "2.2 | 6.127 | 7.16 | 0.0 | 0.39", "apart | 6.561 | – | 0.0 | 0.47"]}, "notes_on_the_results": {"doubts": ["From either of two starts, a single point for PBEsol's value kept under half the moments of the state that it repeats, so it may be another magnetic state's.", "The clean slab's relaxation reaches its held middle, whose bonds changed by up to 2.8% and whose forces reach 0.9 eV/Å. So a thicker slab may give a lower work.", "The clean slab relaxed without the dipole correction, though its faces' levels differ by 1.8 eV. With it its ions would move a little, and those levels with them.", "The cut's two faces differ, and charge or a field can pass between them through so thin a slab. The work may then depend on its thickness. The rigid cut has no gap, as is usual for a polar cut, whose work may be much lower with a stepped cut in a larger cell than was searched."]}, "run_times": ["r²SCAN relaxation of the crystal, in VASP (4 atoms): 266 s on 16 vCPUs (AMD EPYC).", "a search of cuts and their faces on the learned potential PET-MAD (12 atoms): 122 s on 16 vCPUs (AMD EPYC).", "r²SCAN relaxation of a slab, in VASP, 6 runs (12 to 25 atoms): 373 to 4,524 s each on 16 vCPUs (AMD EPYC, Intel Xeon).", "r²SCAN relaxation of a slab, from a shake, in VASP, 3 runs (12 to 25 atoms): 3,119 to 5,305 s each on 16 vCPUs (AMD EPYC).", "a search of faces in a wider cell on the learned potential PET-MAD (24 atoms): 298 s on 16 vCPUs (AMD EPYC).", "r²SCAN trial of moments, in VASP, 4 runs (24 to 25 atoms): 1,655 to 5,060 s each on 16 vCPUs (AMD EPYC).", "a search of a guest's sites on the learned potential PET-MAD (24 atoms): 173 s on 16 vCPUs (Intel Xeon).", "r²SCAN single point of the closed cell, in VASP, 5 runs (24 to 25 atoms): 75 to 1,327 s each on 16 vCPUs (AMD EPYC, Intel Xeon).", "r²SCAN single point of a slab, in VASP, 7 runs (24 to 25 atoms): 387 to 18,307 s each on 16 vCPUs (AMD EPYC).", "r²SCAN single point of a partly opened cut, in VASP, 18 runs (24 to 25 atoms): 792 to 7,332 s each on 16 vCPUs (AMD EPYC, Intel Xeon).", "PBEsol relaxation of the crystal, in VASP (4 atoms): 34 s on 16 vCPUs (AMD EPYC).", "PBEsol single point of the closed cell, in VASP, 3 runs (24 to 25 atoms): 174 to 573 s each on 16 vCPUs (AMD EPYC, Intel Xeon).", "PBEsol single point of a slab, in VASP, 6 runs (24 to 25 atoms): 921 to 1,437 s each on 16 vCPUs (AMD EPYC, Intel Xeon).", "PBEsol single point of a partly opened cut, in VASP, 3 runs (24 to 25 atoms): 176 to 539 s each on 16 vCPUs (AMD EPYC, Intel Xeon).", "r²SCAN+rVV10 single point of the closed cell, in VASP, 2 runs (24 to 25 atoms): 565 to 1,073 s each on 16 vCPUs (AMD EPYC).", "r²SCAN+rVV10 single point of a slab, in VASP, 5 runs (24 to 25 atoms): 1,442 to 5,841 s each on 16 vCPUs (AMD EPYC, Intel Xeon).", "r²SCAN+rVV10 single point of a partly opened cut, in VASP, 2 runs (24 to 25 atoms): 606 to 1,394 s each on 16 vCPUs (AMD EPYC, Intel Xeon).", "HSE06 single point of the closed cell, in VASP, 2 runs (24 to 25 atoms): 1,386 to 2,703 s each on 32 vCPUs (AMD EPYC, Intel Xeon).", "HSE06 single point of a slab, in VASP, 2 runs (24 to 25 atoms): 4,982 to 8,157 s each on 32 vCPUs (AMD EPYC, Intel Xeon).", "a search of a guest's sites under the faces on the learned potential PET-MAD, 2 runs (24 atoms): 32 to 57 s each on 16 vCPUs (Intel Xeon).", "a search of a guest's sites in the crystal on the learned potential PET-MAD (24 atoms): 80 s on 16 vCPUs (Intel Xeon).", "r²SCAN relaxation of the crystal with its guest, in VASP, 4 runs (25 atoms): 1,574 to 2,239 s each on 16 vCPUs (AMD EPYC, Intel Xeon).", "r²SCAN relaxation of the crystal with its guest, from a shake, in VASP (25 atoms): 2,544 s on 16 vCPUs (AMD EPYC)."]}